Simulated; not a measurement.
{"formula": "MnAs2Se4", "space_group": "C2/m", "property": "effective masses", "method": {"name": "r²SCAN+rVV10 without spin–orbit coupling or phonons, as the bare bands' conductivity masses, averaged over each edge's carriers at 300 K", "program": "The DFT code and BoltzTraP2 26.3.1", "known_error": "We have no test on magnets, whose masses depend strongly on the functional."}, "notes": ["A carrier's mass is the harmonic mean over directions.", "The distance to the next band is the least at one k-point, among the states within 0.1 eV of the edge.", "The moments are held in their order, which a real crystal may have lost at 300 K. Another order, even of nearly the same energy, can halve or double a heavy mass.", "The remaining notes are on the crystal's structure and ground state.", "A non-collinear magnetic order, of which none was calculated, may be lower.", "Without a U, the gap in r²SCAN+rVV10 of a compound with moments on an open d shell can be several times too narrow.", "r²SCAN+rVV10 can choose the wrong magnetic order, or give one to a crystal that really has none."], "caution": "Some of these results are doubtful; see the notes after them.", "values": {"electron_mass_mₑ": 0.32, "electron_masses_by_direction_mₑ": {"along b": 0.14, "at 3° from [10−1]": 0.53, "at 5° from [101]": 2.9}, "electron_density_of_states_mass_mₑ": 0.52, "effective_density_of_conduction_states_at_300_K_per_cm3": 9.4e+18, "distance_to_the_next_conduction_band_of_its_spin_eV": 0.03, "hole_mass_mₑ": 1.1, "hole_masses_by_direction_mₑ": {"along b": 0.68, "at 9° from the normal to the bc plane": 0.91, "at 9° from c": 8.4}, "hole_density_of_states_mass_mₑ": 3.0, "effective_density_of_valence_states_at_300_K_per_cm3": 1.3e+20, "distance_to_the_next_valence_band_of_its_spin_eV": 0.01}, "structure": {"cell": {"a": 13.154, "b": 3.76, "c": 14.923, "beta": 115.92}, "sites": [["Mn", "2a", 0, 0, 0], ["Mn", "2d", 0, 0.5, 0.5], ["As", "4i", 0.1418, 0, 0.3822], ["As", "4i", 0.2386, 0, 0.8751], ["Se", "4i", 0.1598, 0, 0.5516], ["Se", "4i", 0.1706, 0, 0.1799], ["Se", "4i", 0.3831, 0, 0.0449], ["Se", "4i", 0.497, 0, 0.3188]], "relaxed_in": "r²SCAN+rVV10", "starting_structure": "a guess, made by putting other elements into another crystal's structure, and relaxing or resizing it with learned potentials"}, "ground_state": {"method": "r²SCAN+rVV10", "program": "dft", "energy_above_hull_meV_per_atom": 19, "magnetic_order": "antiferromagnetic"}, "notes_on_the_results": {"notes": ["The gap of these bands, 0.69 eV, is well under HSE06's, 1.21, so a light band's mass is probably too light.", "The magnetic cell is twice as large as the crystal's primitive cell. That folds the bands, so the next band can be the same one, brought from another wavevector."]}, "run_times": {"this_property": ["r²SCAN+rVV10 single point with band energies, 7 runs (28 atoms, 72 k-points, spin-polarised): from 26 s (bands at 1 k-point) to 4.8 min (bands at 320 k-points) on 16 vCPUs, summing to 21 min.", "BoltzTraP2, band interpolation and Boltzmann transport (28 atoms, 18 bands, 707 irreducible k-points): 20 s on 4 vCPUs (AMD EPYC).", "Together these used 5.7 vCPU-hours."]}}